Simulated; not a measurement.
{"formula": "Ac2OS2", "space_group": "P2_1/c", "property": "orbital make-up of the electronic states", "method": {"name": "r²SCAN, with Löwdin's projections of the states", "program": "our DFT code", "known_error": "In our tests on 61 crystals, our DFT code and VASP agreed within 0.05 eV on a centre and 1 point on a share nine times in ten, but another choice of orbitals often changes a share by 10 to 60% of itself, and typically moves a centre by 0.1 eV, or by 0.3 for an early metal's d and 0.7 for a metal's p."}, "notes": ["Our DFT code projects the states on free atoms' orbitals, made orthogonal by Löwdin's method, and our own script averages over energy, so counts and shares are approximate.", "A shell's centre is the mean energy of the middle 80% of its filled states, over all its element's atoms, and its marks are the means around their 10% and 90% points. Its count includes its share of the bonds, so a formally empty shell has one too.", "What a shell has below the lowest energy that is counted, as in the 2s bands of N, O and F, is left out, so its count can be short.", "Energies are from the valence-band top, and states are counted down to −12 eV. A shell may have gaps between its marks, so its centre is a mean and needn't be a level. Weight in a distant band can pull a mark far out, and the centre too.", "The shares of the highest filled and the lowest empty state are means over any states that are degenerate with them. Those within 0.3 eV can differ, since a flatter band nearby can outweigh that state.", "The rest of the states lies in shells that aren't named, such as most elements' outer s, or in no orbital, as between the atoms. Most metals' empty p shells aren't projected on, so their neighbours' counts and shares take in part of that weight.", "The d shell of Ac is wide enough to take in part of the neighbours' states, so its weight in the filled states can be too high.", "The f shell of Ac is empty in the free atom, so its count is mixed in from other states, and its weight in the filled states depends much on the projection.", "r²SCAN puts the empty f levels of Ac too low, so their share of the lowest empty states can be too high.", "The values leave out spin–orbit coupling.", "The remaining notes are on the crystal's structure and ground state.", "The gap in r²SCAN is typically 20 to 30% too narrow, by our tests."], "caution": "The crystal's structure or ground state is in some doubt; see the notes after the results.", "values": {"filled_shells": {"Ac 6d": {"electrons_per_atom": 1.4, "centre_eV": -2.45, "lower_mark_eV": -8.5, "upper_mark_eV": -0.9}, "Ac 5f": {"electrons_per_atom": 0.4, "centre_eV": -1.86, "lower_mark_eV": -7.9, "upper_mark_eV": -0.5}, "O 2p": {"electrons_per_atom": 4.7, "centre_eV": -2.12, "lower_mark_eV": -3.0, "upper_mark_eV": -0.9}, "S 3p": {"electrons_per_atom": 4.6, "centre_eV": -1.28, "lower_mark_eV": -2.5, "upper_mark_eV": -0.4}}, "shares_within_0.3_eV_of_the_valence_band_top_percent": {"S 3p": 80, "O 2p": 7, "Ac 5f": 5, "Ac 6d": 4, "the rest": 3}, "shares_within_0.3_eV_of_the_conduction_band_bottom_percent": {"Ac 6d": 77, "Ac 5f": 8, "S 3p": 6, "O 2p": 1, "the rest": 7}, "shares_of_the_highest_filled_state_percent": {"S 3p": 83, "O 2p": 5, "Ac 5f": 5, "Ac 6d": 4, "the rest": 2}, "shares_of_the_lowest_empty_state_percent": {"Ac 6d": 81, "Ac 5f": 8, "S 3p": 5, "O 2p": 2, "the rest": 5}}, "structure": {"cell": {"a": 9.008, "b": 7.596, "c": 7.429, "beta": 97.35}, "sites": [["Ac", "4e", 0.0864, 0.1254, 0.3069], ["Ac", "4e", 0.3592, 0.5561, 0.248], ["O", "4e", 0.1172, 0.0874, 0.6503], ["S", "4e", 0.1678, 0.6598, 0.5466], ["S", "4e", 0.4202, 0.2285, 0.4756]], "relaxed_in": "r²SCAN", "starting_structure": "a guess, made by putting other elements into another crystal's structure, and relaxing or resizing it with learned potentials"}, "ground_state": {"method": "r²SCAN", "program": "our DFT code", "energy_above_hull_meV_per_atom": 0, "magnetic_order": "none"}, "notes_on_the_results": {"notes": ["The remaining notes are on the crystal's structure and ground state.", "Learned potentials relaxed some other structures of this formula and put them higher, and DFT didn't calculate them, so one may still be lower."]}, "run_times": {"this_property": ["Our DFT code, r²SCAN single point with density of states (20 atoms, 48 k-points, 448-point k-mesh for the density of states): 3.5 min on 16 vCPUs (Intel Xeon)."]}}